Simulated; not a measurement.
{"property": "ideal shear strength", "host": "Bi2O2Se", "host_structure": "anti-ThCr2Si2-type", "load": "shear on (0 0 1) along [1 1 0]", "series": ["Ideal strengths of anti-ThCr2Si2-type Bi2O2Se", "The ideal strength of anti-ThCr2Si2-type crystals in shear on (0 0 1) along [1 1 0]"], "definition": "The crystal's (0 0 1) planes, whose normal is z, are sheared evenly towards [1 1 0], which is x, with its atoms and the other five stresses relaxed. The ideal strength is the first peak of the true stress against the engineering strain, along a path that keeps the cell's periodicity and the symmetry that the load leaves. It is an upper bound for a crystal with no defects, and real ones usually fail far below it.", "method": "r²SCAN, PBEsol and RPBE each relaxed the crystal and followed its own path, in VASP 6.6.1 (a patched build), in a cell of 5 atoms with 256 k-points and Gaussian smearing of 0.07 eV. All values are from plane waves to 600 eV and the PAW datasets Bi_d_GW, O_GW_new and Se_GW. Stresses were corrected for the basis's Pulay stress. An optimiser of ours relaxed whatever the load's symmetry leaves free, until what was left should change the stress by about 1% or 0.02 GPa, though a point, even the peak, can be some 6% high where the crystal is about to give way. The highest point was then nudged, within that symmetry, and relaxed again more tightly. A fall of under 2% or 0.03 GPa isn't counted as a peak. The peak is the highest calculated point, so its strain can be off by half a step, and its stress can be about 2% low. HSE06 is a single point at r²SCAN's peak, on 32 k-points. Its stress is the slope of its energy along that path, with r²SCAN's change to the finer mesh added, so it only estimates its own peak. The runs had no spin. r²SCAN's path was tested near its highest stress, and further back if it was unstable there. The test took the phonons by finite displacements (Phonopy), at the 4 wavevectors of a supercell of 20 atoms with 20 k-points, and long waves in every direction from the elastic constants under that stress. It misses instabilities at other wavevectors, and any that has healed by that strain. Wavevectors are in the conventional cell's reciprocal vectors. A long wave's stiffness isn't given where a phonon at Γ is imaginary. Gaps are those on the k-mesh. There is no spin–orbit coupling, zero-point motion or temperature.", "known_errors": "On the cases calculated so far, the main method missed its check against published measurements, most of them taken from abstracts or at second hand: a crystal's lowest limit in shear differed from the stress at an indenter's first pop-in by 38% (1.9 GPa) at the median of 22 crystals, and was the higher in 12, and the order was right in 83% of the pairs whose measurements differ by over 30%. In a sample of cases, a finer k-mesh with less smearing moved most peaks by under 1%, but several metals' by up to 7%. Where a curve pauses, the mesh can also decide whether that pause counts as the first peak, and so change the value severalfold. Single points in a second code, our DFT code, on the same structures gave most peak stresses within 2%, and all over 1 GPa within 6%. Where PBEsol's peak was estimated in the same way as HSE06's, as a test, it missed that functional's own by 1% at the median, but by over 10% in a few cases.", "peak_stress_GPa": {"r2SCAN": 6.39, "PBEsol": 7.08, "RPBE": 3.75, "HSE06": 5.97}, "agreement": "The methods span 3.33 GPa, or 57% of their mean size.", "strain_at_the_peak_percent": {"r2SCAN": 31.5, "PBEsol": 31.5, "RPBE": 29.1}, "how_the_path_ends": {"r2SCAN, PBEsol and RPBE": "The stress passes through a smooth peak."}, "earlier_instability": "In r²SCAN the path becomes unstable at about 14.5% strain and 3.03 GPa, which is 47% of its highest stress, by a soft phonon at Γ. Beyond that the crystal would leave this path. It may fail there, or turn into a less symmetric form that carries more, which wasn't followed.", "peak_stress_over_modulus_under_this_load_r2SCAN": 0.688, "unstrained_crystal": {"space_group": "I4/mmm (139)", "conventional_cell_to_which_the_indices_refer": {"r2SCAN": {"a_ang": 3.895, "c_ang": 12.293}, "PBEsol": {"a_ang": 3.875, "c_ang": 12.157}, "RPBE": {"a_ang": 3.961, "c_ang": 12.577}}, "modulus_under_this_load_from_the_elastic_constants_r2SCAN_GPa": 9.3, "the_same_from_a_parabola_through_the_path's_first_three_points_r2SCAN_GPa": 7.8, "structure_r2SCAN": {"cell_ang": [[0.0, 2.754, 6.146], [0.0, -2.754, 6.146], [2.754, 0.0, -6.146]], "atoms_ang": ["Bi 0.000 0.000 4.333", "Bi 0.000 0.000 7.960", "O 1.377 1.377 3.073", "O 1.377 -1.377 3.073", "Se 0.000 0.000 0.000"]}}, "path_r2SCAN": {"columns": ["strain_percent", "stress_GPa", "energy_meV_per_atom", "volume_change_percent", "strain_along_z_percent", "the_Bi–Se_bond_that_stretches_most_ang", "gap_eV"], "rows": ["0.0 | 0.0 | 0.0 | 0.0 | 0.0 | 3.297 | 0.83", "1.4 | 0.12 | 0.1 | 0.1 | 0.0 | 3.345 | 0.82", "3.5 | 0.37 | 0.7 | 0.2 | 0.0 | 3.416 | 0.84", "7.0 | 0.96 | 3.2 | 0.8 | 0.1 | 3.541 | 0.91", "10.5 | 1.82 | 8.8 | 1.8 | 0.3 | 3.667 | 1.01", "14.0 | 2.88 | 18.2 | 3.1 | 0.8 | 3.791 | 1.08", "17.5 | 3.95 | 32.0 | 4.7 | 1.5 | 3.917 | 1.16", "21.0 | 4.95 | 50.1 | 6.5 | 2.4 | 4.042 | 1.24", "24.5 | 5.74 | 72.0 | 8.7 | 3.6 | 4.17 | 1.21", "28.0 | 6.25 | 96.9 | 11.2 | 4.9 | 4.3 | 1.18", "31.5 | 6.39 | 123.6 | 14.2 | 6.2 | 4.432 | 1.11", "35.0 | 6.21 | 150.5 | 17.4 | 7.6 | 4.567 | 1.05"]}, "tests_of_stability_r2SCAN": {"columns": ["strain_percent", "lowest_phonon", "stiffness_of_the_softest_long_wave_GPa"], "rows": ["10.5 | 0.64 THz at Γ | 6.0", "14.0 | 0.36 THz at Γ | 2.4", "17.5 | 0.88i THz at Γ | –", "28.0 | 1.99i THz at q = (0.5, 0, 0.5) | –"]}, "path_PBEsol_strain_percent_and_stress_GPa": "0.0 0.0; 1.4 0.27; 3.5 0.68; 7.0 1.49; 10.5 2.43; 14.0 3.48; 17.5 4.54; 21.0 5.5; 24.5 6.3; 28.0 6.87; 31.5 7.08; 35.0 6.95; 38.5 6.45", "path_RPBE_strain_percent_and_stress_GPa": "0.0 0.0; 1.4 0.02; 3.5 0.1; 7.0 0.37; 10.5 0.89; 14.0 1.58; 17.5 2.32; 21.0 3.0; 24.5 3.51; 28.0 3.74; 29.1 3.75; 31.5 3.71; 35.0 3.42", "at_the_highest_stress_r2SCAN": {"space_group": "C2/m (12)", "stresses_xx_yy_zz_yz_xz_xy_GPa_tension_positive": [0.0, 0.01, 0.0, 0.0, 6.39, 0.0], "bonds_in_the_cell_with_their_lengths_unstrained_and_here_ang": ["2 Bi–Se: 3.30 to 4.43", "4 Bi–Se: 3.30 to 3.64", "1 O–O: 2.75 to 2.98", "2 O–O: 2.75 to 2.90", "4 Bi–O: 2.32 to 2.44", "2 Se–Se: 3.89 to 4.04", "4 Bi–O: 2.32 to 2.26", "1 O–O: 2.75 to 2.66", "2 Bi–Se: 3.30 to 2.77"], "structure": {"cell_ang": [[1.936, 2.82, 6.53], [1.936, -2.82, 6.53], [0.954, 0.0, -6.53]], "atoms_ang": ["Bi 0.901 0.000 4.472", "Bi 2.971 0.000 8.587", "O 2.413 1.491 3.265", "O 2.413 -1.491 3.265", "Se 0.000 0.000 0.000"]}}, "gaps_there_on_HSE06's_mesh_eV": {"HSE06": 1.49, "r2SCAN": 1.11}, "run_times": ["r²SCAN relaxation of the crystal, in VASP (5 atoms): 398 s on 16 vCPUs (AMD EPYC).", "r²SCAN relaxations along the path, in VASP, 2 runs (5 atoms): 754 to 1,224 s each on 16 vCPUs (AMD EPYC, Intel Xeon).", "HSE06 single point at the peak, in VASP (5 atoms): 923 s on 32 vCPUs (AMD EPYC).", "r²SCAN single point at the peak, in VASP (5 atoms): 42 s on 16 vCPUs (AMD EPYC).", "r²SCAN phonons and stiffness of the unstrained crystal, in VASP (20 atoms): 1,298 s on 32 vCPUs (AMD EPYC).", "r²SCAN phonons and stiffness of the strained crystal, in VASP, 4 runs (20 atoms): 1,246 to 3,461 s each on 32 vCPUs (AMD EPYC, Intel Xeon).", "PBEsol relaxation of the crystal, in VASP (5 atoms): 59 s on 16 vCPUs (Intel Xeon).", "PBEsol relaxations along the path, in VASP (5 atoms): 636 s on 16 vCPUs (Intel Xeon).", "RPBE relaxation of the crystal, in VASP (5 atoms): 72 s on 16 vCPUs (Intel Xeon).", "RPBE relaxations along the path, in VASP (5 atoms): 1,177 s on 16 vCPUs (Intel Xeon)."]}